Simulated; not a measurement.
{"series": "The size of Pd on a site of Si in crystals with a gap, at the charge +1", "what_changes": "the host", "about": "These values are gathered from the members' own records, and the series may have further members that aren't given here. A pair of members is compared in the methods that have both. The methods disagree on it if two put it in opposite orders, each by more than any stated margin, and it's otherwise too close to tell if one is within that margin. Signs are counted likewise. A percentage is null where the mean size is within the margin. Agreement between methods doesn't show that they're right.", "quantities": [{"quantity": "the relaxation volume with the Fermi level tied to the conduction band's edge, in Å³", "methods_and_checks": ["Plane-wave PAW DFT, from supercells' stresses, with each method on its own lattice. Against measurements, and as a share of their mean size, HSE06 missed the volumes of 12 dopants in Si, Ge, GaAs and diamond by 20% on average, the pressure shifts of 16 levels in Si, Ge, GaAs and InP by 19%, and the traceless dipoles of 6 defects in Si and diamond by 26%, with every clear sign right. Most of those levels' shifts are largely the band's own. No other host was checked, and so no oxide or nitride."], "members": [{"member": "4H-SiC", "HSE06": 5.8, "DD-r²SCAN": 6.0, "r²SCAN": 6.1}, {"member": "SiGe ordered as zinc blende", "HSE06": -1.4, "DD-r²SCAN": -1.2, "r²SCAN": -1.2}, {"member": "silicon", "HSE06": -4.0, "DD-r²SCAN": -3.9, "r²SCAN": -3.8}, {"member": "α-quartz", "note": "This volume may depend on the supercell."}]}]}